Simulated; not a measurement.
{"formula": "NaAcP2S6", "space_group": "P-1", "property": "Bader charges", "method": {"name": "r²SCAN, with Bader's analysis of the density", "program": "our DFT code", "known_error": "In our tests on over 100 crystals, our DFT code's and VASP's mean charges of an element differed by 0.01 e in the median, and by about 0.3 e at most, in perchlorates, where our DFT code's match a calculation with all the electrons."}, "notes": ["A Bader charge is not an oxidation state: in a salt it's usually smaller, and in an alloy it also counts how the atoms share the space.", "Our own script averages the atoms' charges, and gives any maximum of the density on a bond between two like atoms of a non-metal or metalloid to those atoms.", "The values leave out spin–orbit coupling.", "The remaining notes are on the crystal's structure and ground state.", "The gap in r²SCAN is typically 20 to 30% too narrow, by our tests."], "values": {"mean_charges_e": {"Na": 0.89, "Ac": 2.13, "P": 1.34, "S": -0.95}, "mean_basin_volumes_Å3": {"Na": 11.0, "Ac": 24.3, "P": 10.8, "S": 32.7}}, "structure": {"cell": {"a": 7.18, "b": 7.402, "c": 9.582, "alpha": 87.76, "beta": 85.86, "gamma": 86.8}, "sites": [["Na", "2i", 0.0115, 0.0923, 0.2203], ["Ac", "2i", 0.4868, 0.6076, 0.2503], ["P", "2i", 0.1357, 0.5395, 0.536], ["P", "2i", 0.4399, 0.8935, 0.9393], ["S", "2i", 0.105, 0.536, 0.7477], ["S", "2i", 0.1868, 0.7842, 0.4471], ["S", "2i", 0.2124, 0.8087, 0.056], ["S", "2i", 0.321, 0.3364, 0.4685], ["S", "2i", 0.3497, 0.3047, 0.0624], ["S", "2i", 0.3846, 0.9997, 0.7496]], "relaxed_in": "r²SCAN", "starting_structure": "a guess, made by putting other elements into another crystal's structure, and relaxing or resizing it with learned potentials"}, "ground_state": {"method": "r²SCAN", "program": "our DFT code", "energy_above_hull_meV_per_atom": 0, "magnetic_order": "none"}, "run_times": {"this_property": ["Our DFT code, r²SCAN single point with Bader charges (20 atoms, 80 k-points): 26 s on 16 vCPUs (Intel Xeon)."]}}